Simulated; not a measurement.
{"formula": "La2LuSbO7", "space_group": "Imma", "property": "band gap", "method": {"name": "HSE06, without phonons or spin–orbit coupling, but for the values that name the coupling", "program": "dft", "known_error": "In our tests on crystals other than halides to which it gave 4 to 6 eV, HSE06 missed 14 measured band gaps by 0.4 eV on average, nearly always too narrow, and 28 edges of absorption by as much, either way."}, "notes": ["The change that spin–orbit coupling makes to the gap is from HSE06 made self-consistent with it.", "Coordinates of k are in the reciprocal axes of the conventional cell."], "values": {"band_gap_eV": 4.34, "gap_type": "indirect", "valence_top_at": "zone-boundary point k = (0, 0, 1)", "conduction_bottom_at": "Γ", "least_direct_gap_eV": 4.5, "least_direct_gap_at": "Γ", "band_gap_with_spin_orbit_eV": 4.32, "least_direct_gap_with_spin_orbit_eV": 4.48}, "structure": {"cell": {"a": 7.62, "b": 7.686, "c": 10.808}, "sites": [["La", "4a", 0, 0, 0], ["La", "4c", 0.25, 0.25, 0.25], ["Lu", "4d", 0.25, 0.25, 0.75], ["Sb", "4b", 0, 0, 0.5], ["O", "4e", 0, 0.25, 0.1291], ["O", "4e", 0, 0.25, 0.4392], ["O", "4e", 0, 0.25, 0.8522], ["O", "16j", 0.1904, 0.0295, 0.6234]], "relaxed_in": "r²SCAN", "starting_structure": "a guess, made by putting other elements into another crystal's structure, and relaxing or resizing it with learned potentials"}, "ground_state": {"method": "r²SCAN", "program": "dft", "energy_above_hull_meV_per_atom": 0, "band_gap_eV": 3.16, "band_gap_with_spin_orbit_eV": 3.04, "magnetic_order": "none"}, "run_times": {"this_property": ["HSE06 single point with band energies (22 atoms, 16 k-points, bands at 1 k-point): 20 s on 16 vCPUs (Intel Xeon).", "HSE06 single point (22 atoms, 16 k-points): 28 s on 16 vCPUs (Intel Xeon).", "HSE06+SOC single point (22 atoms, 16 k-points): 2.5 min on 16 vCPUs (Intel Xeon).", "Together these used 52 vCPU-minutes."]}}